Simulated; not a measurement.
{"formula": "YMg9Cu2", "space_group": "I4_1/amd", "property": "orbital make-up of the electronic states", "method": {"name": "r²SCAN, with Löwdin's projections of the states", "program": "our DFT code", "known_error": "In our tests on 61 crystals, our DFT code and VASP agreed within 0.05 eV on a centre and 1 point on a share nine times in ten, but another choice of orbitals often changes a share by 10 to 60% of itself, and typically moves a centre by 0.1 eV, or by 0.3 for an early metal's d and 0.7 for a metal's p."}, "notes": ["Our DFT code projects the states on free atoms' orbitals, made orthogonal by Löwdin's method, and our own script averages over energy, so counts and shares are approximate.", "A shell's centre is the mean energy of the middle 80% of its filled states, over all its element's atoms, and its marks are the means around their 10% and 90% points. Its count includes its share of the bonds, so a formally empty shell has one too.", "Energies are from the Fermi level, and states are counted down to −12 eV, or −17 for Y 4d. A shell may have gaps between its marks, so its centre is a mean and needn't be a level. Weight in a distant band can pull a mark far out, and the centre too.", "Densities of states are of both spins, and are converged to about 5%, except beside narrow peaks and in dips. Those at the Fermi level are averaged over about 0.1 eV, so beside a steep edge they take in its tail.", "The d shell of Y is wide enough to take in part of the neighbours' states, so its weight in the filled states and at the Fermi level can be too high."], "caution": "Some of these results are doubtful; see the notes after them.", "structure": {"origin_choice": 2, "cell": {"a": 11.672, "c": 7.393}, "sites": [["Y", "4a", 0, 0.75, 0.125], ["Mg", "4b", 0, 0.25, 0.375], ["Mg", "32i", 0.1218, 0.0535, 0.1859], ["Cu", "8d", 0, 0, 0.5]], "relaxed_in": "r²SCAN", "starting_structure": "a guess, made by putting other elements into a known structure and scaling its cell"}, "values": {"filled_shells": {"Y 4d": {"electrons_per_atom": 2.6, "centre_eV": -1.12, "lower_mark_eV": -3.4, "upper_mark_eV": -0.2}, "Cu 3d": {"electrons_per_atom": 9.9, "centre_eV": -2.99, "lower_mark_eV": -3.4, "upper_mark_eV": -2.6}}, "states_at_the_fermi_level_per_eV_per_atom": 0.36, "mean_states_per_eV_per_atom_in_ranges_from_the_fermi_level": {"−1.5 to 0 eV": 0.47, "−0.3 to 0 eV": 0.5, "0 to 0.3 eV": 0.31, "0 to 1.5 eV": 0.39}, "shares_at_the_fermi_level_percent": {"Y 4d": 32, "Cu 3d": 2, "the rest": 66}, "states_at_the_fermi_level_per_eV_per_atom_of_its_element": {"Y 4d": 1.4, "Cu 3d": 0.046}}, "ground_state": {"method": "r²SCAN", "program": "our DFT code", "energy_above_hull_meV_per_atom": 54, "magnetic_order": "none"}, "notes_on_the_results": {"notes": ["Within 1.5 eV of the Fermi level the density of states, per eV and atom and averaged over about 0.1 eV, is highest (0.67) at −0.35 eV. It stays above half of that from −1.28 to +0.08 eV. Within 1.5 eV of the Fermi level it is lowest (0.29) at +0.20 eV.", "The rest of the states lies in shells that aren't named, such as most elements' outer s, or in no orbital, as between the atoms. At the Fermi level it is so large that the named shells are a poor description. Most metals' empty p shells aren't projected on, so their neighbours' counts and shares take in part of that weight."]}, "run_times": {"this_property": ["Our DFT code, r²SCAN single point with density of states (24 atoms, 6×6×6 k-mesh, 11×11×11 k-mesh for the density of states): 2.2 min on 16 vCPUs (Intel Xeon)."]}}